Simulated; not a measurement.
{"material": "R-3m Y₂C(10-14) on F-43m ZnS(110)", "family": "metals on semiconductors and insulators", "design": {"substrate": "ZnS", "film": "Y2C", "fit": 1}, "method": "One abrupt interface between two stoichiometric slabs in vacuum, at 0 K, with the film strained to the substrate. Indices are on the axes of each space group's standard setting. Each crystal was relaxed beforehand in r²SCAN+rVV10 in VASP. The learned potential PET-MAD ranked its faces and endings, and with D3 chose the arrangement, and but for magnetic metals and some other magnets set the film's thinning and inner displacements and each slab's far face, which DFT holds as they are. r²SCAN+rVV10 in our DFT code (PAW, 480 eV, dipole correction) relaxed up to 6 Å on each side of the interface, and the same atoms of each slab alone, for up to three pairs of endings. The values are those of the pair with the highest work of separation less the cost of its two cuts, which is the potential's less what the bare slabs gain in DFT. Band edges are those of the unstrained bulk crystals in HSE06, plus any spin–orbit shift from r²SCAN in VASP, lined up by the atoms' potentials in each slab's middle, and followed to the interface along any field there.", "check_against_measurements": {"summary": "The barriers were compared with published measurements on 249 pairs, whatever face was measured and with a pair's two barriers related by its measured gap, and were 0.45 eV off for electrons and 0.53 for holes (root mean square), with the largest misses on wide gaps. Their differences between two substrates under one metal beat predicting none, though for electrons only narrowly without the gaps of over 5 eV, but those between two metals on one substrate didn't: they were 0.44 eV off against 0.38, though 70% of those measured at 0.2 eV or more had the right sign. The works were compared with those of 62 pairs, mostly from liquid drops on ceramics or glass and then raised by 28% (the median by which the solid metals' calculated surface energies exceed their liquids' measured surface tensions), and were 0.76 J/m² too high on average, most of all on nitrides, SiC and diamond, and their differences were worse than predicting none (1.04 against 0.54 J/m²). The dipole is unchecked. Where two metals' barriers were calculated to differ by 0.65 eV or more, the measured difference was typically a third of that, so a ranking of metals is the calculation's, and may not hold in real contacts. The 25 electron barriers that were calculated at 0.6 eV or less, with 1.5 eV or more for holes, were 0.5 eV too low on average. About a fifth of the library was added after this comparison: most of its magnets, ordered alloys and semimetals, every crystal of over 24 atoms, and those with Pr, Nd or a noble gas. Eleven electron barriers with those metals, seven of them Cr's, were then 0.77 eV off, or 0.43 without Cr on BN, which was 2.2 eV too low. Three more were stopped unfinished.", "properties": {"electron barrier": {"bar": "missed, with an error in a change of substrate of 0.63 eV, against a bar of 0.40 and 1.31 for predicting no change", "least_change_taken_as_resolved": "0.65 eV"}, "hole barrier": {"bar": "missed, with an error in a change of substrate of 0.80 eV, against a bar of 0.40 and 1.71 for predicting no change", "least_change_taken_as_resolved": "0.8 eV"}}, "failed": {"a barrier's change between two metals on one substrate": "an error of 0.44 eV, against a bar of 0.40 and 0.38 for predicting no change", "work of separation": "an error in a change of 1.04 J/m², against a bar of 0.45 and 0.54 for predicting no change"}}, "known_limit": "Against measurements of liquid metals on crystals with a gap, this method's works of separation did worse than predicting no change. They are those of ideal, clean faces, and can be many times the measured ones, above all on diamond, SiC and nitrides. Our DFT code often warns that a k-mesh, which is shifted off Γ, lacks the crystal's symmetry. For 107 bulk crystals with that warning, the HSE06 gaps were within 0.1 eV of VASP's. Its effect on the slabs is untested.", "warnings": ["Nothing tests how far the two crystals would react in time, or whether this interface could be grown. Other faces, endings or oxygen contents can give very different values."], "substrate": {"formula": "ZnS", "space_group": "F-43m", "lattice_lengths_A": [5.37, 5.37, 5.37], "face": "(110)", "cells_in_the_ending": 1, "outer_planes_before_relaxing": "ZnS, ZnS at 1.9 Å", "on_the_relaxed_bare_face": "each element's outermost atom lies at a depth of 0.0 Å for S and 0.6 Å for Zn", "hse06_gap_eV": 3.4, "r2scan_rvv10_gap_without_spin_orbit_coupling_eV": 2.7, "spin_orbit_coupling_included": true, "bare_ionisation_energy_eV": 6.79, "bare_electron_affinity_eV": 3.39}, "film": {"formula": "Y2C", "space_group": "R-3m", "lattice_lengths_A": [3.61, 3.61, 18.305], "face": "(10-14)", "cells_in_the_ending": 1, "outer_planes_before_relaxing": "Y₂C, Y₂C at 2.7 Å", "on_the_relaxed_bare_face": "each element's outermost atom lies at a depth of 0.0 Å for Y and 0.2 Å for C", "note": "The lattice lengths are the unstrained crystal's, and the bare levels the strained film's.", "bare_work_function_eV": 2.81}, "fit": "3 cells of Y₂C(10-14) on 4 of ZnS(110), with [20-2-1] along [1-10], in 81.6 Å² and 125 atoms; the film is strained by +2.8% and −0.8% in the plane and −0.7% along its normal", "values": {"electron_barrier_eV": 1.41, "hole_barrier_eV": 2.0, "work_of_separation_J_per_m2": 1.42, "shortest_distance_across_A": 2.1, "interface_dipole_eV": -1.98}, "standard_errors": {}, "definitions": {"electron_barrier_eV": "The substrate's conduction edge less the Fermi level.", "hole_barrier_eV": "The Fermi level less the substrate's valence edge.", "work_of_separation_J_per_m2": "The energy to part the interface into two relaxed slabs, with the film still strained.", "shortest_distance_across_A": "The shortest distance between an atom of the substrate and one of the film.", "interface_dipole_eV": "How far joining raises the film's levels against the substrate's, from where a common vacuum level puts them."}, "search": ["the learned potential PET-MAD, with D3's dispersion, relaxed 32 placings, and has a work of separation of 1.53 J/m² for this one", "ZnS ends, before relaxing and in one cell of its face, in ZnS, ZnS at 1.9 Å", "Y₂C ends, before relaxing and in one cell of its face, in Y₂C, Y₂C at 2.7 Å"], "other_endings": [], "bonding": "shortest distance across 2.10 Å (C–Zn, the film's atom first); contacts within 1.17 times their covalent radii and 0.7 Å of both atoms' shortest: C–Zn 2.5 per nm² at 2.10–2.19 Å, Y–S 6.1 per nm² at 2.57–3.11 Å, Y–Zn 4.9 per nm² at 3.13–3.26 Å", "structure": {"cell_A": [[7.595, 0.0, 0.0], [0.0, 10.741, 0.0], [0.0, 0.0, 43.2]], "symbols": "Zn S Zn S Zn S Zn S Zn S Zn S Zn S Zn S Zn S Zn S Zn S Zn S Zn S Zn S Zn S Zn S Zn S Zn S Zn S Zn S Zn S Zn S Zn S Zn S Zn S Zn S Zn S Zn S Zn S Zn S Zn S Zn S Zn S Zn S Zn S Zn S Zn S Zn S Zn S Zn S Y C Y Y C Y Y C Y Y C Y Y C Y Y C Y Y C Y Y C Y Y C Y Y C Y Y C Y Y C Y Y C Y Y C Y Y C Y", "substrate_atoms": 80, "positions_from_the_learned_potential_A": [[1.9, 3.07, 7.33], [3.8, 4.12, 6.76], [0.0, 10.74, 8.7], [1.9, 1.34, 8.8], [1.9, 2.7, 10.71], [0.0, 4.05, 10.66], [3.8, 5.37, 12.58], [1.9, 1.34, 12.58], [1.9, 2.69, 14.48], [3.8, 4.03, 14.48], [0.0, 0.0, 16.38], [1.9, 1.34, 16.38], [1.9, 2.69, 18.28], [0.0, 4.03, 18.28], [0.01, 10.66, 20.25], [1.9, 1.27, 20.1], [1.94, 2.74, 21.84], [0.01, 4.0, 22.02], [7.5, 0.24, 24.09], [1.96, 1.26, 23.59], [1.9, 8.44, 7.33], [3.8, 9.49, 6.76], [0.0, 5.37, 8.7], [1.9, 6.71, 8.8], [1.9, 8.07, 10.71], [0.0, 9.42, 10.66], [3.8, 10.74, 12.58], [1.9, 6.71, 12.58], [1.9, 8.06, 14.48], [3.8, 9.4, 14.48], [0.0, 5.37, 16.38], [1.9, 6.71, 16.38], [1.9, 8.06, 18.28], [0.0, 9.4, 18.28], [7.59, 5.4, 20.16], [1.88, 6.74, 20.18], [1.91, 8.03, 22.1], [7.59, 9.37, 22.26], [7.57, 4.89, 24.15], [1.92, 6.62, 23.99], [5.69, 3.07, 7.33], [7.59, 4.12, 6.76], [3.8, 10.74, 8.7], [5.7, 1.34, 8.8], [5.7, 2.7, 10.71], [3.8, 4.05, 10.66], [0.0, 5.37, 12.58], [5.7, 1.34, 12.58], [5.7, 2.69, 14.48], [0.0, 4.03, 14.48], [3.8, 0.0, 16.38], [5.7, 1.34, 16.38], [5.7, 2.69, 18.28], [3.8, 4.03, 18.28], [3.8, 10.66, 20.24], [5.7, 1.26, 20.1], [5.65, 2.76, 21.82], [3.79, 4.08, 22.04], [3.84, 10.65, 24.34], [5.56, 1.38, 23.64], [5.69, 8.44, 7.33], [7.59, 9.49, 6.76], [3.8, 5.37, 8.7], [5.7, 6.71, 8.8], [5.7, 8.07, 10.71], [3.8, 9.42, 10.66], [0.0, 10.74, 12.58], [5.7, 6.71, 12.58], [5.7, 8.06, 14.48], [0.0, 9.4, 14.48], [3.8, 5.37, 16.38], [5.7, 6.71, 16.38], [5.7, 8.06, 18.28], [3.8, 9.4, 18.28], [3.79, 5.42, 20.15], [5.7, 6.74, 20.18], [5.69, 8.0, 22.12], [3.81, 9.35, 22.21], [3.82, 4.97, 24.25], [5.69, 6.6, 23.98], [6.28, 2.03, 36.44], [0.27, 3.83, 36.24], [2.0, 2.04, 36.29], [0.45, 0.25, 33.84], [2.16, 2.04, 33.86], [3.88, 3.83, 33.8], [2.25, 2.04, 31.38], [3.97, 3.83, 31.3], [5.68, 2.05, 31.22], [4.04, 0.25, 28.75], [5.78, 2.04, 28.69], [7.45, 3.8, 28.67], [5.84, 2.12, 26.13], [7.58, 0.16, 26.16], [1.64, 2.11, 25.98], [6.28, 5.61, 36.44], [0.27, 7.41, 36.24], [2.0, 5.62, 36.29], [0.45, 3.83, 33.84], [2.16, 5.62, 33.86], [3.88, 7.41, 33.8], [2.25, 5.62, 31.38], [3.97, 7.41, 31.3], [5.68, 5.63, 31.22], [4.05, 3.83, 28.83], [5.75, 5.61, 28.85], [7.44, 7.45, 28.91], [5.9, 5.72, 26.42], [7.58, 3.98, 26.13], [1.69, 5.7, 26.43], [6.28, 9.19, 36.44], [0.27, 0.25, 36.24], [2.0, 9.2, 36.29], [0.45, 7.41, 33.84], [2.16, 9.2, 33.86], [3.88, 0.25, 33.8], [2.25, 9.2, 31.38], [3.97, 0.25, 31.3], [5.68, 9.21, 31.22], [4.02, 7.42, 28.86], [5.68, 9.21, 28.74], [7.47, 0.2, 28.53], [5.94, 9.07, 26.22], [0.1, 7.52, 26.68], [1.59, 9.01, 25.74]], "relaxed_positions_A": [[1.9, 3.07, 7.33], [3.8, 4.12, 6.76], [0.0, 10.74, 8.7], [1.9, 1.34, 8.8], [1.9, 2.7, 10.71], [0.0, 4.05, 10.66], [3.8, 5.37, 12.58], [1.9, 1.34, 12.58], [1.9, 2.69, 14.48], [3.8, 4.03, 14.48], [0.0, 0.0, 16.38], [1.9, 1.34, 16.38], [1.9, 2.69, 18.28], [0.0, 4.03, 18.28], [0.01, 10.66, 20.26], [1.91, 1.26, 20.09], [1.95, 2.75, 21.83], [0.01, 4.0, 22.01], [7.53, 0.23, 24.09], [1.98, 1.29, 23.6], [1.9, 8.44, 7.33], [3.8, 9.49, 6.76], [0.0, 5.37, 8.7], [1.9, 6.71, 8.8], [1.9, 8.07, 10.71], [0.0, 9.42, 10.66], [3.8, 10.74, 12.58], [1.9, 6.71, 12.58], [1.9, 8.06, 14.48], [3.8, 9.4, 14.48], [0.0, 5.37, 16.38], [1.9, 6.71, 16.38], [1.9, 8.06, 18.28], [0.0, 9.4, 18.28], [7.6, 5.41, 20.16], [1.89, 6.75, 20.18], [1.93, 8.02, 22.12], [7.6, 9.37, 22.27], [7.59, 4.85, 24.15], [1.95, 6.57, 23.97], [5.69, 3.07, 7.33], [7.59, 4.12, 6.76], [3.8, 10.74, 8.7], [5.7, 1.34, 8.8], [5.7, 2.7, 10.71], [3.8, 4.05, 10.66], [0.0, 5.37, 12.58], [5.7, 1.34, 12.58], [5.7, 2.69, 14.48], [0.0, 4.03, 14.48], [3.8, 0.0, 16.38], [5.7, 1.34, 16.38], [5.7, 2.69, 18.28], [3.8, 4.03, 18.28], [3.8, 10.65, 20.27], [5.7, 1.26, 20.09], [5.66, 2.76, 21.81], [3.8, 4.08, 22.02], [3.85, 10.74, 24.35], [5.6, 1.39, 23.64], [5.69, 8.44, 7.33], [7.59, 9.49, 6.76], [3.8, 5.37, 8.7], [5.7, 6.71, 8.8], [5.7, 8.07, 10.71], [3.8, 9.42, 10.66], [0.0, 10.74, 12.58], [5.7, 6.71, 12.58], [5.7, 8.06, 14.48], [0.0, 9.4, 14.48], [3.8, 5.37, 16.38], [5.7, 6.71, 16.38], [5.7, 8.06, 18.28], [3.8, 9.4, 18.28], [3.8, 5.43, 20.15], [5.7, 6.74, 20.18], [5.69, 8.0, 22.13], [3.81, 9.36, 22.24], [3.83, 4.99, 24.22], [5.7, 6.57, 23.97], [6.22, 2.04, 36.45], [0.2, 3.83, 36.25], [1.93, 2.04, 36.3], [0.39, 0.25, 33.86], [2.1, 2.04, 33.87], [3.82, 3.83, 33.81], [2.19, 2.04, 31.39], [3.91, 3.83, 31.32], [5.62, 2.05, 31.24], [4.01, 0.25, 28.78], [5.74, 2.04, 28.69], [7.42, 3.81, 28.69], [5.85, 2.11, 26.16], [7.58, 0.16, 26.19], [1.62, 2.09, 26.02], [6.22, 5.62, 36.45], [0.2, 7.41, 36.25], [1.93, 5.62, 36.3], [0.39, 3.83, 33.86], [2.1, 5.62, 33.87], [3.82, 7.41, 33.81], [2.19, 5.62, 31.39], [3.91, 7.41, 31.32], [5.62, 5.63, 31.24], [4.0, 3.84, 28.85], [5.73, 5.6, 28.85], [7.43, 7.47, 28.91], [5.91, 5.74, 26.44], [7.59, 3.96, 26.15], [1.7, 5.72, 26.42], [6.22, 9.2, 36.45], [0.2, 0.25, 36.25], [1.93, 9.2, 36.3], [0.39, 7.41, 33.86], [2.1, 9.21, 33.87], [3.82, 0.25, 33.81], [2.19, 9.2, 31.39], [3.91, 0.25, 31.32], [5.62, 9.21, 31.24], [3.98, 7.43, 28.91], [5.69, 9.22, 28.76], [7.43, 0.22, 28.57], [5.92, 9.07, 26.23], [0.08, 7.5, 26.66], [1.6, 9.02, 25.85]], "largest_force_eV_per_A": 0.026}, "run_times": ["structure search with the learned potential PET-MAD and D3 (125 atoms): 156 s on 16 vCPUs (Intel Xeon).", "r²SCAN+rVV10 potentials and edges of a bulk crystal in our DFT code (2 atoms): 4 s on 16 vCPUs (AMD EPYC).", "HSE06 band edges of a bulk crystal in our DFT code (2 atoms): 9 s on 16 vCPUs (Intel Xeon).", "r²SCAN+rVV10 relaxation of a slab in our DFT code, 3 runs (45 to 125 atoms): 33 to 273 s each on 16 vCPUs (AMD EPYC).", "r²SCAN+rVV10 single point of a slab in our DFT code, 3 runs (45 to 125 atoms): 37 to 479 s each on 16 vCPUs (AMD EPYC, Intel Xeon)."]}